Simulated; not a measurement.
{"formula": "Gd3CmZr4O14", "space_group": "R-3m", "property": "Bader charges", "method": {"name": "r²SCAN, with Bader's analysis of the density", "program": "our DFT code", "known_error": "In our tests on over 100 crystals, our DFT code's and VASP's mean charges of an element differed by 0.01 e in the median, and by about 0.3 e at most, in perchlorates, where our DFT code's match a calculation with all the electrons."}, "notes": ["A Bader charge is not an oxidation state: in a salt it's usually smaller, and in an alloy it also counts how the atoms share the space.", "Our own script averages the atoms' charges, and gives any maximum of the density on a bond between two like atoms of a non-metal or metalloid to those atoms.", "The values leave out spin–orbit coupling.", "The remaining notes are on the crystal's structure and ground state.", "Nearly all the compounds of Cm from which the hull is built are copies of like elements' compounds, so a missing competing phase is likelier than usual.", "The gap in r²SCAN is typically 20 to 30% too narrow, by our tests.", "With spin–orbit coupling a gap in r²SCAN is usually too narrow, so it needn't be nearer the real one than the gap without.", "r²SCAN can choose the wrong magnetic order, or give one to a crystal that really has none."], "caution": "The crystal's structure or ground state is in some doubt; see the notes after the results.", "structure": {"cell": {"a": 7.495, "c": 18.352}, "sites": [["Gd", "9d", 0.5, 0, 0.5], ["Cm", "3a", 0, 0, 0], ["Zr", "3b", 0, 0, 0.5], ["Zr", "9e", 0.5, 0, 0], ["O", "6c", 0, 0, 0.1271], ["O", "18h", 0.1414, 0.8586, 0.4457], ["O", "18h", 0.141, 0.859, 0.6962]], "relaxed_in": "r²SCAN", "starting_structure": "a guess, made by putting other elements into another crystal's structure, with its cell estimated from like compounds, by learned potentials and a fit to DFT's volumes"}, "values": {"mean_charges_e": {"Gd": 2.21, "Cm": 2.16, "Zr": 2.68, "O": -1.39}, "mean_basin_volumes_Å3": {"Gd": 14.7, "Cm": 17.0, "Zr": 10.0, "O": 14.0}}, "ground_state": {"method": "r²SCAN", "program": "our DFT code", "energy_above_hull_meV_per_atom": 14, "magnetic_order": "ferrimagnetic", "kind_of_order_is_decided_in_this_method": false}, "notes_on_the_results": {"notes": ["The remaining notes are on the crystal's structure and ground state.", "The magnetic order is undecided, since the lowest states are too close to rank with confidence."]}, "run_times": {"this_property": ["Our DFT code, r²SCAN single point with Bader charges (22 atoms, 128 k-points, spin-polarised): 62 s on 16 vCPUs (Intel Xeon)."]}}